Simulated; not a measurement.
{"formula": "MgRh4Ge6", "space_group": "I-42m", "property": "orbital make-up of the electronic states", "method": {"name": "r²SCAN, with Löwdin's projections of the states", "program": "our DFT code", "known_error": "In our tests on 61 crystals, our DFT code and VASP agreed within 0.05 eV on a centre and 1 point on a share nine times in ten, but another choice of orbitals often changes a share by 10 to 60% of itself, and typically moves a centre by 0.1 eV, or by 0.3 for an early metal's d and 0.7 for a metal's p."}, "notes": ["Our DFT code projects the states on free atoms' orbitals, made orthogonal by Löwdin's method, and our own script averages over energy, so counts and shares are approximate.", "A shell's centre is the mean energy of the middle 80% of its filled states, over all its element's atoms, and its marks are the means around their 10% and 90% points. Its count includes its share of the bonds, so a formally empty shell has one too.", "Energies are from the Fermi level, and states are counted down to −12 eV, or −17 for Ge 4s and Ge 4p. A shell may have gaps between its marks, so its centre is a mean and needn't be a level. Weight in a distant band can pull a mark far out, and the centre too.", "Densities of states are of both spins, and are converged to about 5%, except beside narrow peaks and in dips. Those at the Fermi level are averaged over about 0.1 eV, so beside a steep edge they take in its tail.", "The rest of the states lies in shells that aren't named, such as most elements' outer s, or in no orbital, as between the atoms. Most metals' empty p shells aren't projected on, so their neighbours' counts and shares take in part of that weight."], "values": {"filled_shells": {"Rh 4d": {"electrons_per_atom": 8.4, "centre_eV": -3.56, "lower_mark_eV": -6.1, "upper_mark_eV": -1.8}, "Ge 4s": {"electrons_per_atom": 1.5, "centre_eV": -9.15, "lower_mark_eV": -11.2, "upper_mark_eV": -3.9}, "Ge 4p": {"electrons_per_atom": 2.6, "centre_eV": -3.88, "lower_mark_eV": -7.7, "upper_mark_eV": -1.2}}, "states_at_the_fermi_level_per_eV_per_atom": 0.14, "mean_states_per_eV_per_atom_in_ranges_from_the_fermi_level": {"−1.5 to 0 eV": 0.29, "−0.3 to 0 eV": 0.16, "0 to 0.3 eV": 0.2, "0 to 1.5 eV": 0.42}, "shares_at_the_fermi_level_percent": {"Ge 4p": 46, "Rh 4d": 37, "Ge 4s": 8, "the rest": 9}, "states_at_the_fermi_level_per_eV_per_atom_of_its_element": {"Rh 4d": 0.14, "Ge 4s": 0.021, "Ge 4p": 0.12}}, "structure": {"cell": {"a": 6.438, "c": 9.051}, "sites": [["Mg", "2a", 0, 0, 0], ["Rh", "8i", 0.1895, 0.1895, 0.4193], ["Ge", "4c", 0, 0.5, 0], ["Ge", "8i", 0.1587, 0.1587, 0.7036]], "relaxed_in": "r²SCAN", "starting_structure": "a guess, made by putting other elements into another crystal's structure, and relaxing or resizing it with learned potentials"}, "ground_state": {"method": "r²SCAN", "program": "our DFT code", "energy_above_hull_meV_per_atom": 14, "magnetic_order": "none"}, "notes_on_the_results": {"notes": ["Within 1.5 eV of the Fermi level the density of states, per eV and atom and averaged over about 0.1 eV, is highest (0.56) at the lower end of that range. Within 1.5 eV of the Fermi level it is lowest (0.14) at the Fermi level."]}, "run_times": {"this_property": ["Our DFT code, r²SCAN single point with density of states (11 atoms, 8×8×8 k-mesh, 15×15×15 k-mesh for the density of states): 54 s on 16 vCPUs (AMD EPYC)."]}}